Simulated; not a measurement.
{"material": "Pm-3m LiTl(110) on Ibam Ba₂ZnBi₂(010)", "family": "metals on semiconductors and insulators", "design": {"substrate": "Ba2ZnBi2", "film": "LiTl", "fit": 1}, "method": "One abrupt interface between two stoichiometric slabs in vacuum, at 0 K, with the film strained to the substrate. Indices are on the axes of each space group's standard setting. Each crystal was relaxed beforehand in r²SCAN+rVV10 in VASP. The learned potential PET-MAD ranked its faces and endings, and with D3 chose the arrangement, and but for magnetic metals and some other magnets set the film's thinning and inner displacements and each slab's far face, which DFT holds as they are. r²SCAN+rVV10 in our DFT code (PAW, 480 eV, dipole correction) relaxed up to 6 Å on each side of the interface, and the same atoms of each slab alone, for up to three pairs of endings. The values are those of the pair with the highest work of separation less the cost of its two cuts, which is the potential's less what the bare slabs gain in DFT. Band edges are those of the unstrained bulk crystals in HSE06, plus any spin–orbit shift from r²SCAN in VASP, lined up by the atoms' potentials in each slab's middle, and followed to the interface along any field there.", "check_against_measurements": {"summary": "The barriers were compared with published measurements on 249 pairs, whatever face was measured and with a pair's two barriers related by its measured gap, and were 0.45 eV off for electrons and 0.53 for holes (root mean square), with the largest misses on wide gaps. Their differences between two substrates under one metal beat predicting none, though for electrons only narrowly without the gaps of over 5 eV, but those between two metals on one substrate didn't: they were 0.44 eV off against 0.38, though 70% of those measured at 0.2 eV or more had the right sign. The works were compared with those of 62 pairs, mostly from liquid drops on ceramics or glass and then raised by 28% (the median by which the solid metals' calculated surface energies exceed their liquids' measured surface tensions), and were 0.76 J/m² too high on average, most of all on nitrides, SiC and diamond, and their differences were worse than predicting none (1.04 against 0.54 J/m²). The dipole is unchecked. Where two metals' barriers were calculated to differ by 0.65 eV or more, the measured difference was typically a third of that, so a ranking of metals is the calculation's, and may not hold in real contacts. The 25 electron barriers that were calculated at 0.6 eV or less, with 1.5 eV or more for holes, were 0.5 eV too low on average. About a fifth of the library was added after this comparison: most of its magnets, ordered alloys and semimetals, every crystal of over 24 atoms, and those with Pr, Nd or a noble gas. Eleven electron barriers with those metals, seven of them Cr's, were then 0.77 eV off, or 0.43 without Cr on BN, which was 2.2 eV too low. Three more were stopped unfinished.", "properties": {"electron barrier": {"bar": "missed, with an error in a change of substrate of 0.63 eV, against a bar of 0.40 and 1.31 for predicting no change", "least_change_taken_as_resolved": "0.65 eV"}, "hole barrier": {"bar": "missed, with an error in a change of substrate of 0.80 eV, against a bar of 0.40 and 1.71 for predicting no change", "least_change_taken_as_resolved": "0.8 eV"}}, "failed": {"a barrier's change between two metals on one substrate": "an error of 0.44 eV, against a bar of 0.40 and 0.38 for predicting no change", "work of separation": "an error in a change of 1.04 J/m², against a bar of 0.45 and 0.54 for predicting no change"}}, "known_limit": "Against measurements of liquid metals on crystals with a gap, this method's works of separation did worse than predicting no change. They are those of ideal, clean faces, and can be many times the measured ones, above all on diamond, SiC and nitrides. Our DFT code often warns that a k-mesh, which is shifted off Γ, lacks the crystal's symmetry. For 107 bulk crystals with that warning, the HSE06 gaps were within 0.1 eV of VASP's. Its effect on the slabs is untested.", "warnings": ["Spin–orbit coupling may close or invert Ba₂ZnBi₂'s gap, which these edges don't allow for, so they may be out by a few tenths of an eV.", "Nothing tests how far the two crystals would react in time, or whether this interface could be grown. Other faces, endings or oxygen contents can give very different values."], "caution": "Some of these results are doubtful; see the notes after them.", "substrate": {"formula": "Ba2ZnBi2", "space_group": "Ibam", "lattice_lengths_A": [7.304, 14.387, 7.094], "face": "(010)", "cells_in_the_ending": 1, "outer_planes_before_relaxing": "Ba₂, Bi₂ at 0.3 Å, Zn₂ at 1.9 Å", "on_the_relaxed_bare_face": "each element's outermost atom lies at a depth of 0.0 Å for Ba, 0.2 Å for Bi and 1.9 Å for Zn", "hse06_gap_eV": 0.03, "r2scan_rvv10_gap_without_spin_orbit_coupling_eV": 0.37, "spin_orbit_coupling_included": true, "bare_ionisation_energy_eV": 2.58, "bare_electron_affinity_eV": 2.55}, "film": {"formula": "LiTl", "space_group": "Pm-3m", "lattice_lengths_A": [3.43, 3.43, 3.43], "face": "(110)", "cells_in_the_ending": 1, "outer_planes_before_relaxing": "LiTl, LiTl at 2.4 Å", "on_the_relaxed_bare_face": "each element's outermost atom lies at a depth of 0.0 Å for Li and 0.2 Å for Tl", "note": "The lattice lengths are the unstrained crystal's, and the bare levels the strained film's.", "bare_work_function_eV": 3.44}, "fit": "6 cells of LiTl(110) on 2 of Ba₂ZnBi₂(010), with [001] along [001], in 103.6 Å² and 140 atoms; the film is strained by +3.4% and +0.4% in the plane and −1.3% along its normal", "values": {"electron_barrier_eV": 0.15, "hole_barrier_eV": -0.12, "work_of_separation_J_per_m2": 0.71, "shortest_distance_across_A": 2.95, "interface_dipole_eV": 0.75}, "standard_errors": {"electron_barrier_eV": 0.12, "hole_barrier_eV": 0.12, "interface_dipole_eV": 0.12}, "definitions": {"electron_barrier_eV": "The substrate's conduction edge less the Fermi level.", "hole_barrier_eV": "The Fermi level less the substrate's valence edge.", "work_of_separation_J_per_m2": "The energy to part the interface into two relaxed slabs, with the film still strained.", "shortest_distance_across_A": "The shortest distance between an atom of the substrate and one of the film.", "interface_dipole_eV": "How far joining raises the film's levels against the substrate's, from where a common vacuum level puts them.", "standard_errors": "Rough allowances for tied endings, a field in a slab, charge in r²SCAN's bands or a semimetal's gap on the k-mesh. They aren't statistical, and leave out the method's own error."}, "search": ["the learned potential PET-MAD, with D3's dispersion, relaxed 32 placings, and has a work of separation of 0.75 J/m² for this one", "Ba₂ZnBi₂ ends, before relaxing and in one cell of its face, in Ba₂, Bi₂ at 0.3 Å, Zn₂ at 1.9 Å", "LiTl ends, before relaxing and in one cell of its face, in LiTl, LiTl at 2.4 Å"], "other_endings": [], "bonding": "shortest distance across 2.95 Å (Li–Bi, the film's atom first); contacts within 1.17 times their covalent radii and 0.7 Å of both atoms' shortest: Li–Bi 3.9 per nm² at 2.95–3.07 Å, Li–Ba 3.9 per nm² at 3.25–3.58 Å, Tl–Ba 7.7 per nm² at 3.57–3.90 Å", "structure": {"cell_A": [[7.094, 0.0, 0.0], [0.0, 14.608, 0.0], [0.0, 0.0, 51.2]], "symbols": "Ba Ba Bi Bi Zn Zn Bi Bi Ba Ba Ba Ba Bi Bi Zn Zn Bi Bi Ba Ba Ba Ba Bi Bi Zn Zn Bi Bi Ba Ba Ba Ba Bi Bi Zn Zn Bi Bi Ba Ba Ba Ba Bi Bi Zn Zn Bi Bi Ba Ba Ba Ba Bi Bi Zn Zn Bi Bi Ba Ba Ba Ba Bi Bi Zn Zn Bi Bi Ba Ba Ba Ba Bi Bi Zn Zn Bi Bi Ba Ba Li Tl Li Tl Li Tl Li Tl Li Tl Li Tl Li Tl Li Tl Li Tl Li Tl Li Tl Li Tl Li Tl Li Tl Li Tl Li Tl Li Tl Li Tl Li Tl Li Tl Li Tl Li Tl Li Tl Li Tl Li Tl Li Tl Li Tl Li Tl Li Tl Li Tl", "substrate_atoms": 80, "positions_from_the_learned_potential_A": [[3.54, 5.75, 6.69], [0.0, 1.57, 6.7], [7.09, 5.17, 6.95], [3.55, 2.15, 6.95], [5.32, 3.66, 8.6], [1.77, 3.66, 8.61], [0.0, 2.12, 10.2], [3.55, 5.18, 10.2], [3.55, 1.51, 10.56], [0.0, 5.79, 10.56], [7.09, 2.14, 13.85], [3.55, 5.16, 13.85], [3.55, 1.53, 14.18], [0.0, 5.78, 14.18], [1.77, 0.0, 15.8], [5.32, 0.0, 15.8], [3.55, 5.78, 17.43], [7.09, 1.53, 17.43], [0.0, 5.16, 17.75], [3.55, 2.14, 17.75], [3.55, 5.79, 21.05], [7.09, 1.51, 21.05], [0.0, 5.18, 21.37], [3.55, 2.12, 21.37], [5.32, 3.65, 23.0], [1.77, 3.65, 23.0], [7.09, 2.12, 24.62], [3.55, 5.18, 24.62], [3.55, 1.51, 24.94], [0.0, 5.79, 24.94], [7.09, 2.14, 28.25], [3.54, 5.18, 28.25], [3.55, 1.53, 28.53], [7.09, 5.76, 28.65], [1.78, 14.6, 30.19], [5.32, 14.6, 30.18], [3.54, 5.77, 31.87], [0.0, 1.45, 31.91], [7.09, 5.11, 32.19], [3.55, 2.18, 31.97], [3.54, 13.05, 6.69], [0.0, 8.87, 6.7], [7.09, 12.48, 6.95], [3.55, 9.45, 6.95], [5.32, 10.96, 8.6], [1.77, 10.96, 8.61], [0.0, 9.43, 10.2], [3.55, 12.49, 10.2], [3.55, 8.82, 10.56], [0.0, 13.09, 10.56], [7.09, 9.44, 13.85], [3.55, 12.47, 13.85], [3.55, 8.83, 14.18], [0.0, 13.08, 14.18], [1.77, 7.3, 15.8], [5.32, 7.3, 15.8], [3.55, 13.08, 17.43], [7.09, 8.83, 17.43], [0.0, 12.47, 17.75], [3.55, 9.44, 17.75], [3.55, 13.09, 21.05], [7.09, 8.82, 21.05], [0.0, 12.48, 21.37], [3.55, 9.43, 21.37], [5.32, 10.96, 23.0], [1.77, 10.96, 23.0], [7.09, 9.43, 24.62], [3.55, 12.48, 24.62], [3.55, 8.82, 24.94], [0.0, 13.09, 24.94], [7.08, 9.42, 28.25], [3.55, 12.46, 28.25], [3.54, 8.84, 28.64], [0.0, 13.07, 28.53], [1.77, 7.3, 30.25], [5.31, 7.3, 30.26], [3.55, 13.13, 31.91], [7.09, 8.82, 31.88], [0.01, 12.4, 31.96], [3.55, 9.47, 32.19], [3.55, 4.87, 44.51], [5.33, 2.43, 44.39], [3.56, 2.43, 41.99], [5.33, 4.87, 42.17], [3.57, 4.87, 39.72], [5.34, 2.43, 39.72], [3.56, 2.34, 37.43], [5.15, 4.89, 37.35], [3.55, 4.94, 34.68], [5.35, 2.55, 35.02], [3.55, 14.6, 44.51], [5.33, 12.17, 44.39], [3.56, 12.17, 41.99], [5.33, 14.61, 42.17], [3.57, 14.6, 39.72], [5.34, 12.17, 39.72], [3.56, 12.14, 37.41], [5.34, 0.0, 37.15], [3.55, 14.46, 34.7], [5.29, 12.07, 35.0], [3.55, 9.74, 44.51], [5.33, 7.3, 44.39], [3.56, 7.3, 41.99], [5.33, 9.74, 42.17], [3.57, 9.74, 39.72], [5.34, 7.3, 39.72], [3.56, 7.44, 37.41], [5.52, 9.72, 37.34], [3.56, 9.69, 35.47], [5.33, 7.29, 34.91], [0.01, 4.87, 44.51], [1.78, 2.43, 44.39], [0.01, 2.43, 41.99], [1.78, 4.87, 42.17], [0.02, 4.87, 39.72], [1.79, 2.43, 39.72], [0.02, 2.49, 37.42], [1.99, 4.9, 37.34], [0.01, 4.91, 35.48], [1.75, 2.53, 35.02], [0.01, 14.6, 44.51], [1.78, 12.17, 44.39], [0.01, 12.17, 41.99], [1.78, 14.61, 42.17], [0.02, 14.6, 39.72], [1.79, 12.17, 39.72], [0.01, 12.25, 37.42], [1.77, 14.6, 37.15], [7.09, 0.15, 34.68], [1.82, 12.06, 35.01], [0.01, 9.74, 44.51], [1.78, 7.3, 44.39], [0.01, 7.3, 41.99], [1.78, 9.74, 42.17], [0.02, 9.74, 39.72], [1.79, 7.3, 39.72], [0.02, 7.19, 37.41], [1.6, 9.72, 37.35], [0.01, 9.67, 34.69], [1.78, 7.3, 34.89]], "relaxed_positions_A": [[3.54, 5.75, 6.69], [0.0, 1.57, 6.7], [7.09, 5.17, 6.95], [3.55, 2.15, 6.95], [5.32, 3.66, 8.6], [1.77, 3.66, 8.61], [0.0, 2.12, 10.2], [3.55, 5.18, 10.2], [3.55, 1.51, 10.56], [0.0, 5.79, 10.56], [7.09, 2.14, 13.85], [3.55, 5.16, 13.85], [3.55, 1.53, 14.18], [0.0, 5.78, 14.18], [1.77, 0.0, 15.8], [5.32, 0.0, 15.8], [3.55, 5.78, 17.43], [7.09, 1.53, 17.43], [0.0, 5.16, 17.75], [3.55, 2.14, 17.75], [3.55, 5.79, 21.05], [7.09, 1.51, 21.05], [0.0, 5.18, 21.37], [3.55, 2.12, 21.37], [5.32, 3.65, 23.0], [1.77, 3.65, 23.0], [7.09, 2.12, 24.62], [3.55, 5.18, 24.62], [3.55, 1.51, 24.94], [0.0, 5.79, 24.94], [7.1, 2.12, 28.26], [3.55, 5.2, 28.24], [3.55, 1.53, 28.5], [7.09, 5.76, 28.63], [1.78, 14.61, 30.19], [5.32, 14.61, 30.19], [3.55, 5.77, 31.85], [0.0, 1.45, 31.9], [7.09, 5.12, 32.17], [3.55, 2.19, 31.95], [3.54, 13.05, 6.69], [0.0, 8.87, 6.7], [7.09, 12.48, 6.95], [3.55, 9.45, 6.95], [5.32, 10.96, 8.6], [1.77, 10.96, 8.61], [0.0, 9.43, 10.2], [3.55, 12.49, 10.2], [3.55, 8.82, 10.56], [0.0, 13.09, 10.56], [7.09, 9.44, 13.85], [3.55, 12.47, 13.85], [3.55, 8.83, 14.18], [0.0, 13.08, 14.18], [1.77, 7.3, 15.8], [5.32, 7.3, 15.8], [3.55, 13.08, 17.43], [7.09, 8.83, 17.43], [0.0, 12.47, 17.75], [3.55, 9.44, 17.75], [3.55, 13.09, 21.05], [7.09, 8.82, 21.05], [0.0, 12.48, 21.37], [3.55, 9.43, 21.37], [5.32, 10.96, 23.0], [1.77, 10.96, 23.0], [7.09, 9.43, 24.62], [3.55, 12.48, 24.62], [3.55, 8.82, 24.94], [0.0, 13.09, 24.94], [7.09, 9.4, 28.24], [3.55, 12.49, 28.26], [3.55, 8.85, 28.63], [0.0, 13.07, 28.5], [1.77, 7.3, 30.26], [5.32, 7.3, 30.26], [3.55, 13.16, 31.9], [7.09, 8.83, 31.86], [0.0, 12.42, 31.95], [3.55, 9.48, 32.17], [3.55, 4.87, 44.4], [5.32, 2.44, 44.29], [3.55, 2.44, 41.88], [5.32, 4.87, 42.06], [3.56, 4.87, 39.62], [5.33, 2.44, 39.62], [3.56, 2.32, 37.34], [5.15, 4.88, 37.31], [3.56, 4.9, 34.67], [5.37, 2.54, 35.0], [3.55, 14.61, 44.4], [5.32, 12.18, 44.29], [3.55, 12.18, 41.88], [5.32, 14.61, 42.06], [3.56, 14.61, 39.62], [5.33, 12.18, 39.62], [3.56, 12.17, 37.36], [5.33, 0.01, 37.07], [3.55, 14.48, 34.68], [5.28, 12.08, 35.0], [3.55, 9.74, 44.4], [5.32, 7.31, 44.29], [3.55, 7.31, 41.88], [5.32, 9.74, 42.06], [3.56, 9.74, 39.62], [5.33, 7.31, 39.62], [3.56, 7.42, 37.35], [5.52, 9.73, 37.31], [3.56, 9.71, 35.42], [5.33, 7.31, 34.87], [-0.0, 4.87, 44.4], [1.77, 2.44, 44.29], [0.01, 2.44, 41.88], [1.78, 4.87, 42.06], [0.01, 4.87, 39.62], [1.79, 2.44, 39.62], [0.01, 2.46, 37.36], [1.97, 4.89, 37.31], [0.01, 4.9, 35.42], [1.74, 2.53, 35.0], [-0.0, 14.61, 44.4], [1.77, 12.18, 44.29], [0.01, 12.18, 41.88], [1.78, 14.61, 42.06], [0.01, 14.61, 39.62], [1.79, 12.18, 39.62], [0.01, 12.29, 37.34], [1.78, 14.61, 37.08], [7.1, 0.14, 34.67], [1.83, 12.08, 35.0], [-0.0, 9.74, 44.4], [1.77, 7.31, 44.29], [0.01, 7.31, 41.88], [1.78, 9.74, 42.06], [0.01, 9.74, 39.62], [1.79, 7.31, 39.62], [0.01, 7.2, 37.35], [1.6, 9.73, 37.31], [0.01, 9.72, 34.68], [1.78, 7.31, 34.87]], "largest_force_eV_per_A": 0.016}, "notes_on_the_results": {"warnings": ["A negative barrier's size isn't reliable, since the edges were corrected after the charge had settled, and the k-mesh misses the band's extremum. It means that there is little or no barrier, and that the other is about the gap."]}, "run_times": ["structure search with the learned potential PET-MAD and D3 (140 atoms): 122 s on 16 vCPUs (Intel Xeon).", "r²SCAN+rVV10 potentials and edges of a bulk crystal in our DFT code (10 atoms): 13 s on 16 vCPUs (AMD EPYC).", "HSE06 band edges of a bulk crystal in our DFT code (10 atoms): 21 s on 16 vCPUs (AMD EPYC).", "r²SCAN+rVV10 relaxation of a slab in our DFT code, 3 runs (60 to 140 atoms): 67 to 372 s each on 16 vCPUs (AMD EPYC).", "r²SCAN+rVV10 single point of a slab in our DFT code (140 atoms): 131 s on 60 vCPUs (AMD EPYC).", "r²SCAN+rVV10 single point of a slab in our DFT code, 2 runs (60 to 80 atoms): 38 to 169 s each on 16 vCPUs (AMD EPYC)."]}